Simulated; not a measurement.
{"formula": "Sc2Rh12P7", "space_group": "P-6", "property": "orbital make-up of the electronic states", "method": {"name": "r²SCAN, with Löwdin's projections of the states", "program": "our DFT code", "known_error": "In our tests on 61 crystals, our DFT code and VASP agreed within 0.05 eV on a centre and 1 point on a share nine times in ten, but another choice of orbitals often changes a share by 10 to 60% of itself, and typically moves a centre by 0.1 eV, or by 0.3 for an early metal's d and 0.7 for a metal's p."}, "notes": ["Our DFT code projects the states on free atoms' orbitals, made orthogonal by Löwdin's method, and our own script averages over energy, so counts and shares are approximate.", "A shell's centre is the mean energy of the middle 80% of its filled states, over all its element's atoms, and its marks are the means around their 10% and 90% points. Its count includes its share of the bonds, so a formally empty shell has one too.", "Energies are from the Fermi level, and states are counted down to −12 eV, or −17 for Sc 3d and P 3p. A shell may have gaps between its marks, so its centre is a mean and needn't be a level. Weight in a distant band can pull a mark far out, and the centre too.", "Densities of states are of both spins, and are converged to about 5%, except beside narrow peaks and in dips. Those at the Fermi level are averaged over about 0.1 eV, so beside a steep edge they take in its tail.", "The rest of the states lies in shells that aren't named, such as most elements' outer s, or in no orbital, as between the atoms. Most metals' empty p shells aren't projected on, so their neighbours' counts and shares take in part of that weight.", "The d shell of Sc is wide enough to take in part of the neighbours' states, so its weight in the filled states and at the Fermi level can be too high."], "values": {"filled_shells": {"Sc 3d": {"electrons_per_atom": 1.8, "centre_eV": -2.79, "lower_mark_eV": -7.4, "upper_mark_eV": -0.5}, "Rh 4d": {"electrons_per_atom": 8.2, "centre_eV": -3.35, "lower_mark_eV": -6.2, "upper_mark_eV": -1.3}, "P 3p": {"electrons_per_atom": 3.4, "centre_eV": -5.63, "lower_mark_eV": -7.3, "upper_mark_eV": -2.0}}, "states_at_the_fermi_level_per_eV_per_atom": 0.59, "mean_states_per_eV_per_atom_in_ranges_from_the_fermi_level": {"−1.5 to 0 eV": 0.49, "−0.3 to 0 eV": 0.62, "0 to 0.3 eV": 0.57, "0 to 1.5 eV": 0.48}, "shares_at_the_fermi_level_percent": {"Rh 4d": 69, "P 3p": 15, "Sc 3d": 9, "the rest": 7}, "states_at_the_fermi_level_per_eV_per_atom_of_its_element": {"Sc 3d": 0.58, "Rh 4d": 0.71, "P 3p": 0.26}}, "structure": {"cell": {"a": 9.546, "c": 3.744}, "sites": [["Sc", "1a", 0, 0, 0], ["Sc", "1d", "1/3", "2/3", 0.5], ["Rh", "3j", 0.1213, 0.4054, 0], ["Rh", "3j", 0.3974, 0.219, 0], ["Rh", "3k", 0.0481, 0.7896, 0.5], ["Rh", "3k", 0.5176, 0.0695, 0.5], ["P", "1e", "2/3", "1/3", 0], ["P", "3j", 0.0761, 0.619, 0], ["P", "3k", 0.2601, 0.0459, 0.5]], "relaxed_in": "r²SCAN", "starting_structure": "a guess, made by putting other elements into another crystal's structure, and relaxing or resizing it with learned potentials"}, "ground_state": {"method": "r²SCAN", "program": "our DFT code", "energy_above_hull_meV_per_atom": 38, "magnetic_order": "none"}, "notes_on_the_results": {"notes": ["Within 1.5 eV of the Fermi level the density of states, per eV and atom and averaged over about 0.1 eV, is highest (0.98) at the lower end of that range. Within 1.5 eV of the Fermi level it is lowest (0.22) at −0.45 eV."]}, "run_times": {"this_property": ["Our DFT code, r²SCAN single point with density of states (21 atoms, 250 k-points, 1,152-point k-mesh for the density of states): 92 s on 16 vCPUs (Intel Xeon)."]}}